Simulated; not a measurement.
{"material": "P4/nmm Ta₂Se(001) on F-43m SiC(110)", "family": "metals on semiconductors and insulators", "design": {"substrate": "SiC", "film": "Ta2Se", "fit": 1}, "method": "One abrupt interface between two stoichiometric slabs in vacuum, at 0 K, with the film strained to the substrate. Indices are on the axes of each space group's standard setting. Each crystal was relaxed beforehand in r²SCAN+rVV10 in VASP. The learned potential PET-MAD ranked its faces and endings, and with D3 chose the arrangement, and but for magnetic metals and some other magnets set the film's thinning and inner displacements and each slab's far face, which DFT holds as they are. r²SCAN+rVV10 in our DFT code (PAW, 480 eV, dipole correction) relaxed up to 6 Å on each side of the interface, and the same atoms of each slab alone, for up to three pairs of endings. The values are those of the pair with the highest work of separation less the cost of its two cuts, which is the potential's less what the bare slabs gain in DFT. Band edges are those of the unstrained bulk crystals in HSE06, plus any spin–orbit shift from r²SCAN in VASP, lined up by the atoms' potentials in each slab's middle, and followed to the interface along any field there.", "check_against_measurements": {"summary": "The barriers were compared with published measurements on 249 pairs, whatever face was measured and with a pair's two barriers related by its measured gap, and were 0.45 eV off for electrons and 0.53 for holes (root mean square), with the largest misses on wide gaps. Their differences between two substrates under one metal beat predicting none, though for electrons only narrowly without the gaps of over 5 eV, but those between two metals on one substrate didn't: they were 0.44 eV off against 0.38, though 70% of those measured at 0.2 eV or more had the right sign. The works were compared with those of 62 pairs, mostly from liquid drops on ceramics or glass and then raised by 28% (the median by which the solid metals' calculated surface energies exceed their liquids' measured surface tensions), and were 0.76 J/m² too high on average, most of all on nitrides, SiC and diamond, and their differences were worse than predicting none (1.04 against 0.54 J/m²). The dipole is unchecked. Where two metals' barriers were calculated to differ by 0.65 eV or more, the measured difference was typically a third of that, so a ranking of metals is the calculation's, and may not hold in real contacts. The 25 electron barriers that were calculated at 0.6 eV or less, with 1.5 eV or more for holes, were 0.5 eV too low on average. About a fifth of the library was added after this comparison: most of its magnets, ordered alloys and semimetals, every crystal of over 24 atoms, and those with Pr, Nd or a noble gas. Eleven electron barriers with those metals, seven of them Cr's, were then 0.77 eV off, or 0.43 without Cr on BN, which was 2.2 eV too low. Three more were stopped unfinished.", "properties": {"electron barrier": {"bar": "missed, with an error in a change of substrate of 0.63 eV, against a bar of 0.40 and 1.31 for predicting no change", "least_change_taken_as_resolved": "0.65 eV"}, "hole barrier": {"bar": "missed, with an error in a change of substrate of 0.80 eV, against a bar of 0.40 and 1.71 for predicting no change", "least_change_taken_as_resolved": "0.8 eV"}}, "failed": {"a barrier's change between two metals on one substrate": "an error of 0.44 eV, against a bar of 0.40 and 0.38 for predicting no change", "work of separation": "an error in a change of 1.04 J/m², against a bar of 0.45 and 0.54 for predicting no change"}}, "known_limit": "Against measurements of liquid metals on crystals with a gap, this method's works of separation did worse than predicting no change. They are those of ideal, clean faces, and can be many times the measured ones, above all on diamond, SiC and nitrides. Our DFT code often warns that a k-mesh, which is shifted off Γ, lacks the crystal's symmetry. For 107 bulk crystals with that warning, the HSE06 gaps were within 0.1 eV of VASP's. Its effect on the slabs is untested.", "warnings": ["Nothing tests how far the two crystals would react in time, or whether this interface could be grown. Other faces, endings or oxygen contents can give very different values."], "caution": "Some of these results are doubtful; see the notes after them.", "substrate": {"formula": "SiC", "space_group": "F-43m", "lattice_lengths_A": [4.35, 4.35, 4.35], "face": "(110)", "cells_in_the_ending": 1, "outer_planes_before_relaxing": "SiC, SiC at 1.5 Å", "on_the_relaxed_bare_face": "each element's outermost atom lies at a depth of 0.0 Å for C and 0.2 Å for Si", "hse06_gap_eV": 2.22, "r2scan_rvv10_gap_without_spin_orbit_coupling_eV": 1.68, "spin_orbit_coupling_included": false, "bare_ionisation_energy_eV": 6.72, "bare_electron_affinity_eV": 4.49}, "film": {"formula": "Ta2Se", "space_group": "P4/nmm", "lattice_lengths_A": [3.366, 3.366, 9.98], "face": "(001)", "cells_in_the_ending": 1, "outer_planes_before_relaxing": "Se, Ta at 1.2 Å, Ta at 2.8 Å", "on_the_relaxed_bare_face": "each element's outermost atom lies at a depth of 0.0 Å for Se and 1.2 Å for Ta", "note": "The lattice lengths are the unstrained crystal's, and the bare levels the strained film's.", "bare_work_function_eV": 3.74}, "fit": "6 cells of Ta₂Se(001) on 5 of SiC(110), with [120] along [1-11], in 66.9 Å² and 192 atoms; the film is strained by +2.2% and −3.7% in the plane and +1.3% along its normal", "values": {"electron_barrier_eV": 0.43, "hole_barrier_eV": 1.8, "work_of_separation_J_per_m2": 0.5, "shortest_distance_across_A": 3.0, "interface_dipole_eV": -1.18}, "standard_errors": {}, "definitions": {"electron_barrier_eV": "The substrate's conduction edge less the Fermi level.", "hole_barrier_eV": "The Fermi level less the substrate's valence edge.", "work_of_separation_J_per_m2": "The energy to part the interface into two relaxed slabs, with the film still strained.", "shortest_distance_across_A": "The shortest distance between an atom of the substrate and one of the film.", "interface_dipole_eV": "How far joining raises the film's levels against the substrate's, from where a common vacuum level puts them."}, "search": ["the learned potential PET-MAD, with D3's dispersion, relaxed 32 placings, and has a work of separation of 0.56 J/m² for this one", "SiC ends, before relaxing and in one cell of its face, in SiC, SiC at 1.5 Å", "Ta₂Se ends, before relaxing and in one cell of its face, in Se, Ta at 1.2 Å, Ta at 2.8 Å"], "other_endings": [], "bonding": "shortest distance across 3.00 Å (Se–C, the film's atom first); contacts within 1.17 times their covalent radii and 0.7 Å of both atoms' shortest: none", "structure": {"cell_A": [[-6.152, 4.35, 0.0], [-3.076, -8.701, 0.0], [0.0, 0.0, 50.4]], "symbols": "Si C Si C Si C Si C Si C Si C Si C Si C Si C Si C Si C Si C Si C Si C Si C Si C Si C Si C Si C Si C Si C Si C Si C Si C Si C Si C Si C Si C Si C Si C Si C Si C Si C Si C Si C Si C Si C Si C Si C Si C Si C Si C Si C Si C Si C Si C Si C Si C Si C Si C Si C Si C Si C Si C Si C Si C Si C Si C Si C Si C Se Ta Ta Ta Ta Se Se Ta Ta Ta Ta Se Se Ta Ta Ta Ta Se Se Ta Ta Ta Ta Se Se Ta Ta Ta Ta Se Se Ta Ta Ta Ta Se Se Ta Ta Ta Ta Se Se Ta Ta Ta Ta Se Se Ta Ta Ta Ta Se Se Ta Ta Ta Ta Se Se Ta Ta Ta Ta Se Se Ta Ta Ta Ta Se", "substrate_atoms": 120, "positions_from_the_learned_potential_A": [[-4.62, -2.4, 6.95], [-6.15, -3.22, 6.72], [-6.15, -4.35, 8.18], [-4.62, -1.06, 8.22], [-4.62, -2.18, 9.79], [-6.15, -3.27, 9.77], [-6.15, -4.35, 11.31], [-4.62, -1.08, 11.31], [-4.61, -2.18, 12.85], [-6.15, -3.26, 12.85], [-6.15, -4.35, 14.38], [-4.61, -1.09, 14.38], [-4.61, -2.18, 15.92], [-6.15, -3.26, 15.92], [-6.15, -4.35, 17.46], [-4.61, -1.09, 17.46], [-4.61, -2.17, 19.0], [-6.15, -3.26, 19.0], [-6.15, -4.35, 20.51], [-4.62, -1.09, 20.54], [-4.62, -2.17, 22.11], [-6.16, -3.24, 22.09], [-6.16, -4.57, 23.36], [-4.61, -1.05, 23.57], [-4.62, 1.95, 6.95], [-6.15, 1.13, 6.72], [-6.15, 0.0, 8.18], [-7.69, -5.41, 8.22], [-4.62, 2.17, 9.79], [-6.15, 1.08, 9.77], [-6.15, 0.0, 11.31], [-7.69, -5.43, 11.31], [-4.61, 2.18, 12.85], [-6.15, 1.09, 12.85], [-6.15, 0.0, 14.38], [-4.61, 3.26, 14.38], [-4.61, 2.18, 15.92], [-6.15, 1.09, 15.92], [-6.15, -0.0, 17.46], [-7.69, -5.44, 17.46], [-4.62, 2.18, 19.0], [-6.15, 1.09, 19.0], [-6.15, -0.0, 20.54], [-4.62, 3.26, 20.54], [-4.62, 2.17, 22.1], [-6.15, 1.1, 22.1], [-6.15, -0.14, 23.5], [-7.7, -5.42, 23.59], [-1.54, -2.4, 6.95], [-3.08, -3.22, 6.72], [-3.08, -4.35, 8.18], [-1.54, -1.06, 8.22], [-1.54, -2.18, 9.79], [-3.08, -3.27, 9.77], [-3.08, -4.35, 11.31], [-1.54, -1.08, 11.31], [-1.54, -2.18, 12.85], [-3.08, -3.26, 12.85], [-3.08, -4.35, 14.38], [-1.54, -1.09, 14.38], [-1.54, -2.18, 15.92], [-3.08, -3.26, 15.92], [-3.08, -4.35, 17.46], [-1.54, -1.09, 17.46], [-1.54, -2.18, 18.99], [-3.08, -3.26, 19.0], [-3.08, -4.35, 20.52], [-1.54, -1.09, 20.53], [-1.54, -2.18, 22.1], [-3.08, -3.24, 22.09], [-3.07, -4.57, 23.37], [-1.54, -1.05, 23.57], [-4.62, -6.75, 6.95], [-3.08, 1.13, 6.72], [-3.08, 0.0, 8.18], [-4.62, -5.41, 8.22], [-4.62, -6.53, 9.79], [-3.08, 1.08, 9.77], [-3.08, 0.0, 11.31], [-4.62, -5.43, 11.31], [-4.61, -6.53, 12.85], [-3.08, 1.09, 12.85], [-3.08, 0.0, 14.38], [-4.61, -5.44, 14.38], [-4.61, -6.53, 15.92], [-3.08, 1.09, 15.92], [-3.08, 0.0, 17.46], [-4.61, -5.44, 17.46], [-4.61, -6.52, 18.99], [-3.08, 1.09, 18.99], [-3.08, -0.01, 20.51], [-4.62, -5.44, 20.54], [-4.62, -6.52, 22.11], [-3.08, 1.12, 22.07], [-3.08, -0.22, 23.33], [-4.62, -5.4, 23.59], [-7.69, -2.4, 6.95], [-3.08, -7.57, 6.72], [-3.08, -8.7, 8.18], [-7.69, -1.06, 8.22], [-7.69, -2.18, 9.79], [-3.08, -7.62, 9.77], [-3.08, -8.7, 11.31], [-7.69, -1.08, 11.31], [-7.69, -2.18, 12.85], [-3.08, -7.61, 12.85], [-9.23, -4.35, 14.38], [-7.69, -1.09, 14.38], [-7.69, -2.18, 15.92], [-3.08, -7.61, 15.92], [0.0, 0.0, 17.46], [-7.69, -1.09, 17.46], [-7.69, -2.17, 19.0], [-3.08, -7.61, 18.99], [-6.15, 4.35, 20.51], [-7.69, -1.09, 20.54], [-7.68, -2.16, 22.11], [-3.07, -7.58, 22.08], [-6.15, 4.13, 23.33], [-7.68, -1.05, 23.59], [-3.65, -7.19, 43.68], [-1.34, -0.66, 42.45], [-3.65, -7.19, 40.84], [-1.34, -0.66, 39.31], [-3.65, -7.19, 37.67], [-1.34, -0.66, 36.43], [-3.65, -7.19, 33.62], [-1.34, -0.66, 32.38], [-3.65, -7.19, 30.74], [-1.34, -0.66, 29.23], [-3.65, -7.17, 27.6], [-1.34, -0.65, 26.44], [-2.11, -2.84, 43.68], [-2.88, -5.01, 42.45], [-2.11, -2.84, 40.84], [-2.88, -5.01, 39.31], [-2.11, -2.84, 37.67], [-2.88, -5.01, 36.43], [-2.11, -2.84, 33.62], [-2.88, -5.01, 32.38], [-2.11, -2.84, 30.74], [-2.88, -5.01, 29.23], [-2.08, -2.84, 27.57], [-2.9, -5.0, 26.4], [-3.65, 0.06, 43.68], [-4.42, -2.11, 42.45], [-3.65, 0.06, 40.84], [-4.42, -2.11, 39.31], [-3.65, 0.06, 37.67], [-4.42, -2.11, 36.43], [-3.65, 0.06, 33.62], [-4.42, -2.11, 32.38], [-3.65, 0.06, 30.74], [-4.41, -2.11, 29.22], [-3.71, 0.07, 27.56], [-4.41, -2.12, 26.38], [-5.19, 2.96, 43.68], [-5.96, 0.79, 42.45], [-5.18, 2.96, 40.84], [-5.95, 0.79, 39.31], [-5.19, 2.96, 37.67], [-5.96, 0.79, 36.43], [-5.19, 2.96, 33.62], [-5.96, 0.79, 32.38], [-5.19, 2.96, 30.74], [-5.96, 0.79, 29.2], [-5.19, 2.92, 27.54], [-5.99, 0.78, 26.11], [-5.19, -4.29, 43.68], [-5.96, -6.46, 42.45], [-5.18, -4.29, 40.84], [-5.95, -6.46, 39.31], [-5.19, -4.29, 37.67], [-5.96, -6.46, 36.43], [-5.19, -4.29, 33.62], [-5.96, -6.46, 32.38], [-5.19, -4.29, 30.74], [-5.96, -6.46, 29.21], [-5.2, -4.29, 27.6], [-5.95, -6.47, 26.35], [-6.73, -1.39, 43.68], [-7.5, -3.56, 42.45], [-6.72, -1.39, 40.84], [-7.49, -3.56, 39.31], [-6.72, -1.39, 37.67], [-7.49, -3.56, 36.43], [-6.73, -1.39, 33.62], [-7.49, -3.56, 32.38], [-6.72, -1.39, 30.74], [-7.5, -3.56, 29.2], [-6.7, -1.35, 27.55], [-7.49, -3.55, 26.35]], "relaxed_positions_A": [[-4.62, -2.4, 6.95], [-6.15, -3.22, 6.72], [-6.15, -4.35, 8.18], [-4.62, -1.06, 8.22], [-4.62, -2.18, 9.79], [-6.15, -3.27, 9.77], [-6.15, -4.35, 11.31], [-4.62, -1.08, 11.31], [-4.61, -2.18, 12.85], [-6.15, -3.26, 12.85], [-6.15, -4.35, 14.38], [-4.61, -1.09, 14.38], [-4.61, -2.18, 15.92], [-6.15, -3.26, 15.92], [-6.15, -4.35, 17.46], [-4.61, -1.09, 17.46], [-4.61, -2.17, 19.0], [-6.15, -3.26, 19.0], [-6.15, -4.36, 20.53], [-4.61, -1.09, 20.54], [-4.61, -2.17, 22.13], [-6.15, -3.24, 22.09], [-6.16, -4.55, 23.39], [-4.62, -1.05, 23.6], [-4.62, 1.95, 6.95], [-6.15, 1.13, 6.72], [-6.15, 0.0, 8.18], [-7.69, -5.41, 8.22], [-4.62, 2.17, 9.79], [-6.15, 1.08, 9.77], [-6.15, 0.0, 11.31], [-7.69, -5.43, 11.31], [-4.61, 2.18, 12.85], [-6.15, 1.09, 12.85], [-6.15, 0.0, 14.38], [-4.61, 3.26, 14.38], [-4.61, 2.18, 15.92], [-6.15, 1.09, 15.92], [-6.15, 0.0, 17.46], [-7.69, -5.44, 17.46], [-4.61, 2.18, 19.0], [-6.15, 1.09, 19.0], [-6.15, -0.01, 20.53], [-4.62, 3.26, 20.54], [-4.62, 2.18, 22.13], [-6.15, 1.11, 22.1], [-6.15, -0.18, 23.43], [-7.69, -5.42, 23.62], [-1.54, -2.4, 6.95], [-3.08, -3.22, 6.72], [-3.08, -4.35, 8.18], [-1.54, -1.06, 8.22], [-1.54, -2.18, 9.79], [-3.08, -3.27, 9.77], [-3.08, -4.35, 11.31], [-1.54, -1.08, 11.31], [-1.54, -2.18, 12.85], [-3.08, -3.26, 12.85], [-3.08, -4.35, 14.38], [-1.54, -1.09, 14.38], [-1.54, -2.18, 15.92], [-3.08, -3.26, 15.92], [-3.08, -4.35, 17.46], [-1.54, -1.09, 17.46], [-1.54, -2.17, 19.0], [-3.08, -3.26, 19.0], [-3.08, -4.36, 20.53], [-1.54, -1.09, 20.54], [-1.54, -2.17, 22.12], [-3.08, -3.24, 22.09], [-3.07, -4.55, 23.38], [-1.54, -1.06, 23.59], [-4.62, -6.75, 6.95], [-3.08, 1.13, 6.72], [-3.08, 0.0, 8.18], [-4.62, -5.41, 8.22], [-4.62, -6.53, 9.79], [-3.08, 1.08, 9.77], [-3.08, 0.0, 11.31], [-4.62, -5.43, 11.31], [-4.61, -6.53, 12.85], [-3.08, 1.09, 12.85], [-3.08, 0.0, 14.38], [-4.61, -5.44, 14.38], [-4.61, -6.53, 15.92], [-3.08, 1.09, 15.92], [-3.08, 0.0, 17.46], [-4.61, -5.44, 17.46], [-4.61, -6.52, 19.0], [-3.08, 1.09, 19.0], [-3.07, -0.01, 20.53], [-4.61, -5.44, 20.54], [-4.61, -6.52, 22.13], [-3.08, 1.12, 22.09], [-3.08, -0.19, 23.38], [-4.61, -5.4, 23.61], [-7.69, -2.4, 6.95], [-3.08, -7.57, 6.72], [-3.08, -8.7, 8.18], [-7.69, -1.06, 8.22], [-7.69, -2.18, 9.79], [-3.08, -7.62, 9.77], [-3.08, -8.7, 11.31], [-7.69, -1.08, 11.31], [-7.69, -2.18, 12.85], [-3.08, -7.61, 12.85], [-9.23, -4.35, 14.38], [-7.69, -1.09, 14.38], [-7.69, -2.18, 15.92], [-3.08, -7.61, 15.92], [0.0, 0.0, 17.46], [-7.69, -1.09, 17.46], [-7.69, -2.17, 19.0], [-3.08, -7.61, 19.0], [-6.15, 4.35, 20.53], [-7.69, -1.09, 20.54], [-7.69, -2.17, 22.13], [-3.07, -7.58, 22.09], [-6.15, 4.15, 23.38], [-7.69, -1.06, 23.61], [-3.66, -7.2, 43.86], [-1.35, -0.67, 42.63], [-3.66, -7.2, 41.02], [-1.35, -0.67, 39.48], [-3.66, -7.2, 37.84], [-1.35, -0.67, 36.61], [-3.66, -7.2, 33.79], [-1.35, -0.67, 32.55], [-3.66, -7.2, 30.91], [-1.35, -0.68, 29.39], [-3.66, -7.2, 27.76], [-1.35, -0.68, 26.57], [-2.12, -2.85, 43.86], [-2.89, -5.02, 42.63], [-2.12, -2.85, 41.02], [-2.89, -5.02, 39.48], [-2.12, -2.85, 37.84], [-2.89, -5.02, 36.61], [-2.12, -2.85, 33.79], [-2.89, -5.02, 32.55], [-2.12, -2.85, 30.91], [-2.89, -5.02, 29.39], [-2.12, -2.85, 27.75], [-2.9, -5.03, 26.54], [-3.66, 0.05, 43.86], [-4.43, -2.12, 42.63], [-3.66, 0.05, 41.02], [-4.43, -2.12, 39.48], [-3.66, 0.05, 37.84], [-4.43, -2.12, 36.61], [-3.66, 0.05, 33.79], [-4.43, -2.12, 32.55], [-3.66, 0.05, 30.91], [-4.43, -2.12, 29.38], [-3.67, 0.04, 27.73], [-4.43, -2.13, 26.5], [-5.2, 2.95, 43.86], [-5.97, 0.78, 42.63], [-5.19, 2.95, 41.02], [-5.97, 0.78, 39.48], [-5.2, 2.95, 37.84], [-5.97, 0.78, 36.61], [-5.2, 2.95, 33.79], [-5.97, 0.78, 32.55], [-5.2, 2.95, 30.91], [-5.96, 0.78, 29.37], [-5.18, 2.95, 27.73], [-5.97, 0.78, 26.44], [-5.2, -4.3, 43.86], [-5.97, -6.47, 42.63], [-5.19, -4.3, 41.02], [-5.97, -6.47, 39.48], [-5.2, -4.3, 37.84], [-5.97, -6.47, 36.61], [-5.2, -4.3, 33.79], [-5.97, -6.47, 32.55], [-5.2, -4.3, 30.91], [-5.97, -6.47, 29.38], [-5.2, -4.3, 27.75], [-5.96, -6.48, 26.5], [-6.74, -1.4, 43.86], [-7.51, -3.57, 42.63], [-6.73, -1.4, 41.02], [-7.5, -3.57, 39.48], [-6.73, -1.4, 37.84], [-7.5, -3.57, 36.61], [-6.74, -1.4, 33.79], [-7.5, -3.57, 32.55], [-6.73, -1.4, 30.91], [-7.5, -3.57, 29.38], [-6.72, -1.39, 27.73], [-7.49, -3.56, 26.5]], "largest_force_eV_per_A": 0.034}, "notes_on_the_results": {"warnings": ["Alone, the slab of SiC has states deep in its gap, as a face that isn't fully reconstructed does. Its bare levels, the dipole and the work may therefore be far from a real surface's, and so may the line-up where the crystals hardly bond."]}, "run_times": ["structure search with the learned potential PET-MAD and D3 (192 atoms): 763 s on 16 vCPUs (AMD EPYC).", "r²SCAN+rVV10 potentials and edges of a bulk crystal in our DFT code (2 atoms): 6 s on 16 vCPUs (Intel Xeon).", "HSE06 band edges of a bulk crystal in our DFT code (2 atoms): 8 s on 16 vCPUs (Intel Xeon).", "r²SCAN+rVV10 relaxation of a slab in our DFT code, 3 runs (72 to 192 atoms): 45 to 711 s each on 16 vCPUs (AMD EPYC).", "r²SCAN+rVV10 single point of a slab in our DFT code (192 atoms): 391 s on 60 vCPUs (Intel Xeon).", "r²SCAN+rVV10 single point of a slab in our DFT code, 2 runs (72 to 120 atoms): 126 to 203 s each on 16 vCPUs (AMD EPYC, Intel Xeon)."]}